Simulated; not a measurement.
{"series": "Adsorption of AlEt3 on the Cl-ended (100) faces of Si and Ge", "what_changes": "the share of Ge", "about": "These values are gathered from the members' own records, and the series may have further members that aren't given here. A pair of members is compared in the methods that have both. The methods disagree on it if two put it in opposite orders, each by more than any stated margin, and it's otherwise too close to tell if one is within that margin. Signs are counted likewise. A percentage is null where the mean size is within the margin. Agreement between methods doesn't show that they're right.", "quantities": [{"quantity": "adsorption energy, in eV", "methods_and_checks": ["Plane-wave PAW DFT, with one adsorbate in a periodic slab's cell. A learned potential proposed the poses, r²SCAN+rVV10 relaxed the best, and the other functionals took its lowest structure, which they relaxed again on metals and left as it was elsewhere, so another form may be lower in them. Each value is for the lowest structure found in which the adsorbate stays whole, counted from the clean slab and the free adsorbate, and is negative for binding. A member that reacted in every start, or in effect in its lowest structure, is missing. Reactions weren't searched for and no barrier was calculated, so a member with no remark on a lower product may be only metastable too. Members can also differ in their cell, as each one's coverage shows, and unlike surfaces in their slab's thickness and in how fully they're ended."], "members": [{"member": "Si(100)-(2×1), with one Cl on each dimer atom", "note": "0.8 per nm²; Al partly bonded to the surface's Cl at 2.91 Å; counted from the monomer, though its vapour can be largely dimers; the search also met a lower product of a reaction, at -1.70 eV in r²SCAN+rVV10; its class is unchecked against measurements", "r²SCAN+rVV10": -0.56, "rev-vdW-DF2": -0.51, "RPBE-D3": -0.47, "HSE06-D3": -0.6, "ωB97M-V": -0.63}, {"member": "Si₀.₅Ge₀.₅(100)-(2×1), with one Cl on each dimer atom", "note": "0.8 per nm²; Al partly bonded to the surface's Cl at 2.72 Å; counted from the monomer, though its vapour can be largely dimers; the search also met a lower product of a reaction, at -1.85 eV in r²SCAN+rVV10; its class is unchecked against measurements", "r²SCAN+rVV10": -0.61, "rev-vdW-DF2": -0.55, "RPBE-D3": -0.5, "HSE06-D3": -0.65, "ωB97M-V": -0.66}, {"member": "Ge(100)-(2×1), with one Cl on each dimer atom", "note": "0.8 per nm²; Al partly bonded to the surface's Cl at 2.76 Å; counted from the monomer, though its vapour can be largely dimers; the search also met a lower product of a reaction, at -2.02 eV in r²SCAN+rVV10; its class is unchecked against measurements", "r²SCAN+rVV10": -0.57, "rev-vdW-DF2": -0.51, "RPBE-D3": -0.47, "HSE06-D3": -0.61, "ωB97M-V": -0.61}], "agreement": {"margin": 0.05, "all methods": {"on_each_member's_sign": {"agree": 3, "disagree": 0}, "on_each_pair's_order": {"agree": 0, "disagree": 0, "too_close_to_tell": 3}}, "rev-vdW-DF2 against r²SCAN+rVV10": {"on_each_member's_sign": {"agree": 3, "disagree": 0}, "on_each_pair's_order": {"agree": 0, "disagree": 0, "too_close_to_tell": 3}, "mean_difference": 0.0567, "mean_absolute_difference_as_percent_of_the_mean_size": 9.8, "mean_absolute_difference_in_changes_between_members_as_percent_of_their_mean_size": null}, "RPBE-D3 against r²SCAN+rVV10": {"on_each_member's_sign": {"agree": 3, "disagree": 0}, "on_each_pair's_order": {"agree": 0, "disagree": 0, "too_close_to_tell": 3}, "mean_difference": 0.1, "mean_absolute_difference_as_percent_of_the_mean_size": 17.2, "mean_absolute_difference_in_changes_between_members_as_percent_of_their_mean_size": null}, "HSE06-D3 against r²SCAN+rVV10": {"on_each_member's_sign": {"agree": 3, "disagree": 0}, "on_each_pair's_order": {"agree": 0, "disagree": 0, "too_close_to_tell": 3}, "mean_difference": -0.04, "mean_absolute_difference_as_percent_of_the_mean_size": 6.9, "mean_absolute_difference_in_changes_between_members_as_percent_of_their_mean_size": null}, "ωB97M-V against r²SCAN+rVV10": {"on_each_member's_sign": {"agree": 3, "disagree": 0}, "on_each_pair's_order": {"agree": 0, "disagree": 0, "too_close_to_tell": 3}, "mean_difference": -0.0533, "mean_absolute_difference_as_percent_of_the_mean_size": 9.2, "mean_absolute_difference_in_changes_between_members_as_percent_of_their_mean_size": null}}}]}